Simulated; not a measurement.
{"formula": "V5MnSi2", "space_group": "P-4m2", "property": "magnetic ground state among collinear orders", "method": {"name": "r²SCAN", "program": "dft", "known_error": "On metals of V to Ni other than oxides and halides in our tests, it told rightly whether a magnet has a net moment or is an antiferromagnet in 82 of 96, made strong magnets' net moments 14% too large on average, and gave moments to 13 of 22 that have no magnetic order. Its competing phases and elements may have used any of our builds. Put on one zero, their energies agreed within 0.13 meV per atom in nine of ten, but about one magnetic run in fifty ended in another state."}, "notes": ["The moments are spins alone, and a site's is that within a sphere whose radius is about 0.4 of its atom's shortest bond.", "A label such as V1 counts that element's sites, in the structure's order.", "Plain r²SCAN's moments in the antiferromagnetic metals that we tested were about right where the measured ones are large, but 1 to 2 μB too high where those are about 2 μB or less. Plain r²SCAN also gives moments, small or large, to many metals that have no magnetic order."], "caution": "Some of these results are doubtful; see the notes after them.", "values": {"magnetic_order": "antiferromagnetic", "kind_of_order_is_decided_in_this_method": false, "net_moment_μB_per_formula_unit": 0.0, "site_moments_μB": {"V1": [0.6, -0.6], "Mn": [1.56, -1.56]}, "list_of_orders": [{"order": "the ground state's order (spins opposed in all of the Mn–V1 pairs at 2.32 Å, 2/3 of the V1–V1 pairs at 4.63 Å and 2/3 of the Mn–Mn pairs at 4.63 Å)", "energy_meV_per_magnetic_atom": -1.0}, {"order": "parallel spins on Mn with V1 opposed", "energy_meV_per_magnetic_atom": 0}, {"order": "spins opposed in all of the Mn–Mn pairs at 4.63 Å (no moment on V and 0.8 μB on Mn)", "energy_meV_per_magnetic_atom": 17.0}]}, "structure": {"cell": {"a": 4.628, "c": 4.64}, "sites": [["V", "1a", 0, 0, 0], ["V", "4k", 0.2514, 0.5, 0.25], ["Mn", "1d", 0, 0, 0.5], ["Si", "2g", 0, 0.5, 0.7524]], "relaxed_in": "r²SCAN", "starting_structure": "a guess, made by putting other elements into another crystal's structure, and relaxing or resizing it with learned potentials"}, "ground_state": {"method": "r²SCAN", "program": "dft", "energy_above_hull_meV_per_atom": 0}, "notes_on_the_results": {"notes": ["By their coarse meshes of k-points, the list's energies can be several meV off.", "The magnetic order is undecided, since the lowest states are too close to rank with confidence. The values are for one of them. Spins are opposed in all of the Mn–V1 pairs at 2.32 Å. The spins form alternating (112) layers, 1.9 Å apart.", "This is the lowest state found from 23 collinear starts. The list's distances and energies, per magnetic atom, are from rougher runs with fewer k-points, on the structure relaxed from parallel spins. With the full k-points, and relaxed only where that promised a gain, this state lies 1.0 meV per magnetic atom below the state whose large Mn spins are parallel. Relaxing this order promised next to no gain, so its structure is the one to which the parallel start relaxed. The list leaves out further states, from +17.2 up. The atoms that count as magnetic here are 1/5 of the V and all of the Mn."]}}